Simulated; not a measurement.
{"film": "CuAl2", "space_group": "I4/mcm (140)", "method": "Exact exchange with the random phase approximation (RPA) on PBEsol's orbitals, in our DFT code, on rev-vdW-DF2's structures, with a screening cutoff of 400 eV whose convergence wasn't tested. Fermi–Dirac smearing of 0.1 eV is roughly taken out by the mean of the energy and the free energy, which wasn't tested against narrower widths. The RPA's values haven't been checked against measurements. The functionals beside it: Plane-wave PAW DFT in our DFT code, with no Hubbard U or spin–orbit coupling. rev-vdW-DF2 made the structures, and the other functionals are single points on those. Each energy had a search for lower electronic states, and is extrapolated to no smearing. optB88-vdW is close kin to rev-vdW-DF2, so their agreement shows little, and RPBE has no dispersion, which leaves layered and molecular crystals strained or unbound. VASP repeats three of the functionals on the same structures and meshes, at 600 eV, with its GW datasets for the transition metals, as the lower of runs with and without spin.", "static_energy_of_formation_from_the_solid_elements_in_eV_an_atom": {"by_mesh": [{"k_meshes": {"CuAl2": "6×6×6", "Cu": "10×10×10", "Al": "9×9×9"}, "RPA": -0.145}, {"k_meshes": {"CuAl2": "7×7×7", "Cu": "13×13×13", "Al": "12×12×12"}, "RPA": -0.144}, {"k_meshes": {"CuAl2": "9×9×9", "Cu": "16×16×16", "Al": "14×14×14"}, "RPA": -0.144}], "functionals": {"rev-vdW-DF2": -0.166, "r²SCAN+rVV10": -0.157, "optB88-vdW": -0.169, "RPBE": -0.155}, "functionals_in_VASP": {"rev-vdW-DF2": -0.166, "r²SCAN+rVV10": -0.156, "optB88-vdW": -0.167}}, "VASP's_as_a_percentage_of_dft's": {"rev-vdW-DF2": 100.0, "r²SCAN+rVV10": 99.4, "optB88-vdW": 98.8}, "functionals_as_percentages_of_the_RPA_on_its_finest_mesh": {"rev-vdW-DF2": 115, "r²SCAN+rVV10": 109, "optB88-vdW": 117, "RPBE": 108}, "structure_in_rev-vdW-DF2": {"cell": {"a_Å": 4.919, "b_Å": 4.919, "c_Å": 4.919, "alpha": 104.187, "beta": 104.187, "gamma": 120.652}, "fractional_positions": "Al 0.1583 0.6583 0.8166; Al 0.3417 0.1583 0.5000; Al 0.6583 0.8417 0.5000; Al 0.8417 0.3417 0.1834; Cu 0.7500 0.7500 0.0000; Cu 0.2500 0.2500 0.0000"}, "run_times": ["the RPA on PBEsol's orbitals, in our DFT code, 9 runs (1 to 6 atoms): 8 to 18 s each on one H200."]}